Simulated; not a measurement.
{"film": "amorphous In–Ga–Zn oxide (In:Ga:Zn = 1:4:1)", "defect": "one Cl in place of an O", "series": "Cl atoms in place of O in amorphous In–Ga–Zn oxide (In:Ga:Zn = 1:4:1), from site to site", "method": "Plane-wave PAW DFT in our DFT code, at the one k-point (¼, ¼, ¼) and at the film's own fixed lattice. r²SCAN found the structures, with the middle of a smooth cutoff at 330 eV in the searches and then at 540 eV. HSE06, DD-PBE0 and HISS are single points at those structures, at 510 eV. DD-PBE0 has 1/ε∞ = 0.294 of exact exchange, by the film's calculated ε∞, and HISS is a double range-separated hybrid. An even number of electrons was relaxed without spin, and then tested for a lower magnetic state in r²SCAN, but not in the hybrids. \"HSE06, relaxed\" is no single point, but has each structure converged again in HSE06. At each charge DFT relaxed starting structures about the site. Where a first round of those gave a form of the wanted sort, with an even number of electrons, a learned potential proposed more. The lowest form of that sort was taken, which needn't be the lowest in the cell. Where hops were searched, it then settled, step by step, into any lower minimum that it reaches with its charge kept, either over less than 0.2 eV or, if that minimum is no hop away, by a way no higher than its lowest hop. The film wasn't annealed about it. At +1 it's the ion Cl⁻ at the chosen O's site, or within 2.5 Å of it. At −1, r²SCAN searched for a form that traps two further electrons on metals, of which one lies within 4.2 Å of that site or of the ion. Where there is none, or the level (+1/−1) lies over the conduction edge, it's a shallow donor as far as this search shows, and any such trap is at most metastable. Its starts had the ion at or beside its site, so that form and level are for an ion that has had no time to diffuse away. Parting into a neutral vacancy and a distant ion is often lower, and is estimated apart, where both were calculated. That adds the vacancy's formation energy to that of the added ion that is its cell's lowest in r²SCAN, with no interaction or barrier. Charge 0 wasn't searched, since all three traps of one electron that we tested gave it to the band in a larger cell. A hop moves the defect by over 1.5 Å, or changes which anions are bonded to each other. It keeps its charge all the way, and in r²SCAN has a barrier back of at least 0.15 eV. Ways on which the charge leaves for a band weren't aimed at, and don't count. A move of under 2.5 Å counts only if the ion both loses a metal and gains one. Changing places with an O was hardly searched. A hop may only cross the void that it's in, and leaving that can take several times as much, so the lowest doesn't show how mobile it is. Its hops were aimed at places between the film's atoms. Most leave its own site vacant, though an O may move in. Those by way of a second vacancy, which may be far lower, weren't searched. A hop's barrier is r²SCAN's highest saddle over the start, with no zero-point energy or correction for images. Where it has several, those within 0.1 eV of that one were tested too, and some lower ones, as where its prefactor is large. Its rate adds the waiting time over any of them that lengthens the wait by a quarter or more in some method. An untested one may still be the slowest. A rate is along that one way, and counts no time in any minimum but the start. A hop's end may fall further. A single hop may be undone, so these aren't the activation energies of diffusion. Climbing-image nudged elastic bands (NEBs) ran towards the likeliest neighbouring minima. A saddle was sought at each hump, and any that converged was relaxed down both sides, until saddles, or NEBs with no hump, joined the two ends, or a few rounds had run. The lowest hops found are given, with each sort of end in turn. Rates are from harmonic transition-state theory with quantum modes and no thermal expansion, times Skodje and Truhlar's tunnelling factor for a parabolic barrier. A prefactor is one saddle's rate divided by exp(−barrier/kT), so it includes the zero-point energy, which the barrier leaves out. Every method's rate has r²SCAN's prefactor, in which any other mode within 15 cm⁻¹ of zero counts as 15. The modes are the whole cell's, at the lower cutoff. Structures and charges are r²SCAN's. A way that was still unjoined after a few rounds of NEBs was dropped, unless those put it under every joined hop, in which case more were run. In, Ga and Zn count as bonded to O, F or N within 2.65, 2.35 and 2.5 Å, and to Cl within 0.35 more. Two anions are bonded within 2.1 Å, or 2.3 with Cl. A metal's count of O leaves out an added O₂. Its bond to O is broken or made if it passes that length by 0.15 Å on both sides.", "film's_making": "The film is modelled by 8 cubic, periodic and stoichiometric cells of 174 atoms, with no surface and no hydrogen of their own. A learned potential cooled each from a melt, at 10 K/ps from 1,900 to 700 K, at no pressure. r²SCAN relaxed the cells to zero pressure, though a cube keeps a shear stress of about 1 GPa, and aged them: it put a vacancy (neutral, and +2) or a proton at each O, or a hydride beside each metal atom, relaxed, undid that and relaxed again, and kept any form that was over 0.04 eV lower with no O–O or metal–metal bond. A wider search can still find lower ones. A sputtered or ALD film isn't made so, and its structure may differ.", "known_errors": "At 14 sites of seven such defects in two compositions, r²SCAN's search was repeated with about twice the starts and paths. Two, of F and Cl in an O's place, found lower starts and hadn't ended. Of the others' 14 lowest barriers, eight stayed within 0.05 eV, and six fell, by 3 to 23%, so a lower hop is often missed. Converged again in cells four times as large, in r²SCAN at the lower cutoff, 13 barriers moved by 0.06 eV (root mean square; 4% of their mean), and one of them by about 20%. Another, which moves 26 atoms, didn't converge there. At the same structures, 94 r²SCAN barriers, none of them O₂'s, differed in VASP by 0.05 eV (root mean square; 4% of their mean), and the oxide ion's by 9%. Against the RPA at the same structures, 131 barriers of F, Cl, N₂ and the oxide ion differed by 8% in r²SCAN, 4% in HSE06, 5% in DD-PBE0 and 14% in HISS (root mean squares, over their mean of 1.3 eV). These defects' prefactors weren't tested, and nor was the harmonic approximation.", "lab_check": "We know of no measured barrier or rate that is surely this defect's, so these values are unchecked.", "cell": {"atoms": "In12 Ga48 Zn12 O102", "side_Å": 12.8, "film's_density_g/cm³": 5.53}, "site": "cell 8, site 91 (InGaZn), an O that was chosen at random, apart from its cell's others", "charges": [{"charge": "+1", "start": {"it_is": "a chloride ion", "its_anions": [{"atom": "Cl", "its_metals_(and_how_many_O_each_has)": "Zn at 2.35 Å (5 O), Ga at 2.38 Å (4 O), In at 2.50 Å (5 O)", "Bader_charge_e": -0.61}]}, "search": "18 relaxations at neighbouring places, 7 NEBs and 4 saddles, some of which may be the same", "hops": [{"hop": "Cl moves to another place", "its_move_Å": 3.85, "its_metals": {"kept": "none", "lost": "InGaZn", "gained": "In2Ga"}, "from_its_site_at_the_start_and_the_end_Å": [0.3, 3.9], "an_O_ends_within_1_Å_of_where_it_was": false, "saddles_on_the_way": 1, "film's_change": {"furthest_move": "Cl by 3.85 Å", "move_over_0.5_Å": "1 Cl and 2 O", "bonds_broken": "1 Ga–O", "bonds_made": "3 Ga–O"}, "saddle": {"its_unstable_mode_moves_most": "Cl", "its_anions": [{"atom": "Cl", "its_metals_(and_how_many_O_each_has)": "In at 2.52 Å (4 O), In at 2.79 Å (5 O)", "Bader_charge_e": -0.66}], "atoms_within_3.5_Å_of_the_moving_Cl_xyz": "Cl 0.00 0.00 0.00; In -0.33 -2.28 -1.02; O 0.57 -0.88 -2.50; O -0.48 2.38 1.21; In 0.79 2.61 -0.62; O -1.12 -2.34 1.03; O 2.41 1.35 -0.63; Ga 2.26 -0.14 -1.74; O -2.89 0.13 0.70; Ga 0.36 1.41 2.69; Ga -2.25 1.80 1.28; O -0.32 -0.20 3.18; In 0.39 -2.12 2.43; Ga -2.67 -1.48 1.53", "imaginary_wavenumber_cm⁻¹": 69}, "end": {"it_is": "a chloride ion", "its_anions": [{"atom": "Cl", "its_metals_(and_how_many_O_each_has)": "In at 2.53 Å (5 O), In at 2.53 Å (4 O), Ga at 2.63 Å (4 O)", "Bader_charge_e": -0.66}]}, "end_over_the_start_eV": {"r²SCAN": 1.97, "HSE06": 1.99, "DD-PBE0": 1.99, "HISS": 1.98, "HSE06, relaxed": 2.0}, "barrier_eV": {"r²SCAN": 2.28, "HSE06": 2.33, "DD-PBE0": 2.36, "HISS": 2.46, "HSE06, relaxed": 2.35}, "barrier's_range_across_methods": {"eV": 0.18, "percent_of_their_mean": 8}, "zero-point_change_eV": -0.02, "rates": {"100 °C": {"prefactor_THz": 5.0, "log10_of_the_rate_per_second": {"r²SCAN": -18.0, "HSE06": -18.7, "DD-PBE0": -19.2, "HISS": -20.5, "HSE06, relaxed": -19.0}, "range_in_decades": 2.5}, "250 °C": {"prefactor_THz": 4.9, "log10_of_the_rate_per_second": {"r²SCAN": -9.2, "HSE06": -9.7, "DD-PBE0": -10.1, "HISS": -11.0, "HSE06, relaxed": -9.9}, "range_in_decades": 1.8}, "400 °C": {"prefactor_THz": 4.8, "log10_of_the_rate_per_second": {"r²SCAN": -4.4, "HSE06": -4.7, "DD-PBE0": -5.0, "HISS": -5.7, "HSE06, relaxed": -4.9}, "range_in_decades": 1.4}}}]}], "note_on_the_runs": "A run of rough relaxations has up to four, with the time of all and the steps of the longest.", "run_times": ["rough r²SCAN relaxations of a search, in our DFT code, 5 runs (174 atoms): 223 to 729 s each on 4 vCPUs (AMD EPYC).", "rough r²SCAN bands, with their saddles and descents, in our DFT code, 7 runs (174 atoms): 260 to 1,750 s each on 4 vCPUs (AMD EPYC, AMD EPYC 9755).", "r²SCAN saddle search and single point, in our DFT code (174 atoms): 299 s on 8 vCPUs (Intel Xeon).", "single points in HSE06, DD-PBE0, HISS, with the search for lower states, in our DFT code, 2 runs (174 atoms): 1,033 to 1,751 s each on 16 vCPUs (Intel Xeon 6975P-C, Intel Xeon Platinum 8488C).", "HSE06 saddle search and single point, in our DFT code (174 atoms): 3,952 s on 16 vCPUs (Intel Xeon).", "r²SCAN relaxation and single point, in our DFT code (174 atoms): 295 s on 8 vCPUs (AMD EPYC 9755).", "HSE06 relaxation and single point, in our DFT code (174 atoms): 23 s on one H100.", "the whole cell's rough r²SCAN force constants, by finite differences, in our DFT code, 2 runs (174 atoms): 182 to 183 s each on one H100."]}